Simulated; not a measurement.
{"property": "wetting of a surface by a metal: the energies of its first pseudomorphic layers", "metal": "Cu", "substrate": "bare TiN(111), ending in Ti", "series": ["Whole layers on bare TiN(111), ending in Ti, by the metal", "Whole layers of Cu, by the substrate"], "slab": "The slab was cut from the bulk crystal, with 7 atomic layers, of which 4 are Ti. The lowest 3 are held at the bulk's places. A held layer of O covers its back. Its cell has 8 atoms. This slab's lowest state is magnetic in r²SCAN+rVV10, and more weakly so in RPBE, which wasn't checked against a measurement.", "method": "Plane-wave PAW DFT, with a dipole correction, a 16×16 k-mesh and 0.15 eV of Gaussian smearing, from which the energies are extrapolated to none. r²SCAN+rVV10 (cutoff 570 eV) chose the structures. PBEsol (510 eV), rev-vdW-DF2 (510 eV) and RPBE (510 eV) relaxed those again wherever they give a value, with no wider search. All are on r²SCAN+rVV10's lattice. In the DFT code each final energy had a search for lower electronic states with collinear spins, which doesn't try every magnetic order. There is no spin–orbit, zero-point or thermal term, and no vibrations were calculated. The free atom is in each method's lowest state, which needn't be the real atom's.", "search": "Each layer has one atom in the face's smallest cell. It was relaxed from several symmetric places on each of the lowest stacks so far. Each method then relaxed the best again from a shifted start with no symmetry, while the other places may be saddles. The face's smallest cell allows nothing with a longer period, such as a slightly denser or looser layer, a dislocation, a ripple, or an alloy or antiferromagnetic order within a layer, any of which could lie lower. The clean face is unreconstructed too, which favours wetting where the real one reconstructs.", "definitions": "A layer's energy is the best stack's with it less the best without it, for each atom, over the unstrained bulk metal. If the first is negative, a whole layer is lower than large islands on this bare surface, so the metal wets it in equilibrium. If it's positive, this pseudomorphic layer alone doesn't wet.", "known_errors": "This method missed our own mark against measurements. In r²SCAN+rVV10 the first layer's sign gave the observed growth in 29 of 35 pairs, and wrongly said 'wets' in 1 and 'does not wet' in 5, while guessing that metals alone are wetted gets 29. Most of the latter misses are cobalt's. Real growth needn't be in equilibrium, and no nitride or carbide was among those pairs. On twelve of their own faces, metals' layers, which should be zero, were within 0.04 eV of it (about 1% of their cohesive energies). The smallest cell can hold a layer that isn't stable. ", "doubts": ["Some of these results are doubtful; see the notes after them."], "layers'_energies_over_the_bulk_metal_eV": {"layer 1": {"r²SCAN+rVV10": -0.11, "PBEsol": -0.15, "rev-vdW-DF2": -0.28, "RPBE": -0.33}, "layer 2": {"r²SCAN+rVV10": 0.35, "PBEsol": 0.36, "rev-vdW-DF2": 0.29, "RPBE": 0.22}, "layer 3": {"r²SCAN+rVV10": 0.41, "PBEsol": 0.39, "rev-vdW-DF2": 0.31, "RPBE": 0.25}}, "agreement_on_the_sign": {"layer 1": "all 4 methods agree", "layer 2": "all 4 methods agree", "layer 3": "all 4 methods agree"}, "first_layer's_change_of_the_surface_energy_J_per_m2": {"r²SCAN+rVV10": -0.22, "PBEsol": -0.31, "rev-vdW-DF2": -0.59, "RPBE": -0.69}, "first_layer's_binding_against_free_atoms_eV": {"r²SCAN+rVV10": 4.24, "PBEsol": 4.22, "rev-vdW-DF2": 3.88, "RPBE": 3.37}, "free_atom's_unpaired_electrons": {"r²SCAN+rVV10": 1.0, "PBEsol": 1.0, "rev-vdW-DF2": 1.0, "RPBE": 1.0}, "bulk_metal_cohesive_energy_eV": {"r²SCAN+rVV10": 4.14, "PBEsol": 4.08, "rev-vdW-DF2": 3.6, "RPBE": 3.04}, "in_r²SCAN+rVV10": {"surface_cell_ang": [[2.587, -1.494], [0.0, 2.987]], "bulk_metal": "fcc, with a = 3.561 Å", "principal_strains_of_the_layers_percent": {"against its own fcc (111)": [18.6, 18.6]}, "clean_slab": {"work_function_eV": 4.57}, "with 1 layer": {"neighbours_beneath_from_the_first_layer_up": ["3 Ti at 2.61 Å, and straight above Ti at a depth of 4.33 Å"], "top_layer's_other_places_over_this_one_eV": {"3 Ti at 2.63 Å, and straight above N at a depth of 3.15 Å": 0.07, "1 Ti at 2.38 Å, and straight above Ti at a depth of 2.38 Å": 0.74}, "bader_charges_from_the_first_layer_up_e": [-0.56], "Hirshfeld_moments_from_the_first_layer_up_muB": [0.0], "top_layer's_d_band_centre_within_-10_to_8_eV_of_the_Fermi_level_eV": -2.72, "work_function_eV": 3.88, "atoms_ang": ["O 0.000 0.000 2.000", "Ti 1.725 0.000 2.950", "N 0.862 1.494 4.170", "Ti 0.000 0.000 5.389", "N 1.725 0.000 6.622", "Ti 0.862 1.494 7.851", "N 0.000 0.000 9.072", "Ti 1.725 0.000 10.225", "Cu 3.449 -2.987 12.184"]}, "with 2 layers": {"neighbours_beneath_from_the_first_layer_up": ["3 Ti at 2.65 Å, and straight above Ti at a depth of 4.37 Å", "3 Cu at 2.43 Å, and straight above N at a depth of 4.86 Å"], "bader_charges_from_the_first_layer_up_e": [-0.53, -0.03], "Hirshfeld_moments_from_the_first_layer_up_muB": [0.0, 0.0], "top_layer's_d_band_centre_within_-10_to_8_eV_of_the_Fermi_level_eV": -1.97, "work_function_eV": 4.48, "atoms_ang": ["O 0.000 0.000 2.000", "Ti 1.725 0.000 2.950", "N 0.862 1.494 4.170", "Ti 0.000 0.000 5.389", "N 1.725 0.000 6.619", "Ti 0.862 1.494 7.854", "N 0.000 0.000 9.077", "Ti 1.725 0.000 10.212", "Cu 3.449 -2.987 12.227", "Cu 5.174 -5.974 13.937"]}, "with 3 layers": {"neighbours_beneath_from_the_first_layer_up": ["3 Ti at 2.66 Å, and straight above Ti at a depth of 4.38 Å", "2 Cu at 2.47 Å and 1 Cu at 2.48 Å, and straight above N at a depth of 4.94 Å", "3 Cu at 2.42 Å, and straight above Ti at a depth of 5.49 Å"], "bader_charges_from_the_first_layer_up_e": [-0.54, 0.01, -0.02], "Hirshfeld_moments_from_the_first_layer_up_muB": [0.0, 0.0, 0.0], "top_layer's_d_band_centre_within_-10_to_8_eV_of_the_Fermi_level_eV": -2.12, "work_function_eV": 4.48, "atoms_ang": ["O 0.000 0.000 2.000", "Ti 1.725 0.000 2.950", "N 0.862 1.494 4.170", "Ti 0.000 0.000 5.389", "N 1.725 0.000 6.621", "Ti 0.862 1.494 7.853", "N 0.000 0.000 9.074", "Ti 1.725 0.000 10.216", "Cu 3.450 -2.987 12.236", "Cu 5.175 -5.974 14.011", "Cu 6.900 -8.961 15.707"]}}, "notes_on_the_results": {"doubts": ["The clean slab is magnetic in r²SCAN+rVV10, PBEsol, rev-vdW-DF2 and RPBE, which may be an artefact, and the energies there include whatever of that magnetism the metal quenches."]}, "run_times": ["r²SCAN+rVV10 relaxation of a clean slab (8 atoms): 151 s on 16 vCPUs (AMD EPYC).", "r²SCAN+rVV10 relaxation of whole layers, with the search for lower states, in the DFT code, 25 runs (9 to 11 atoms): 63 to 2,525 s each on 8 vCPUs (AMD EPYC, Intel Xeon).", "r²SCAN+rVV10 relaxation of whole layers from a shifted start, with no symmetry, in the DFT code, 3 runs (9 to 11 atoms): 78 to 92 s each on 8 vCPUs (AMD EPYC).", "PBEsol relaxation of a clean slab (8 atoms): 11 s on 16 vCPUs (AMD EPYC).", "PBEsol relaxation of whole layers, with the search for lower states, in the DFT code, 3 runs (9 to 11 atoms): 45 to 80 s each on 8 vCPUs (AMD EPYC).", "PBEsol relaxation of whole layers from a shifted start, with no symmetry, in the DFT code, 3 runs (9 to 11 atoms): 41 to 101 s each on 8 vCPUs (AMD EPYC).", "rev-vdW-DF2 relaxation of a clean slab (8 atoms): 10 s on 16 vCPUs (AMD EPYC).", "rev-vdW-DF2 relaxation of whole layers, with the search for lower states, in the DFT code, 3 runs (9 to 11 atoms): 49 to 102 s each on 8 vCPUs (AMD EPYC).", "rev-vdW-DF2 relaxation of whole layers from a shifted start, with no symmetry, in the DFT code, 3 runs (9 to 11 atoms): 40 to 69 s each on 8 vCPUs (AMD EPYC).", "RPBE relaxation of a clean slab (8 atoms): 12 s on 16 vCPUs (AMD EPYC).", "RPBE relaxation of whole layers, with the search for lower states, in the DFT code, 3 runs (9 to 11 atoms): 53 to 175 s each on 8 vCPUs (AMD EPYC).", "RPBE relaxation of whole layers from a shifted start, with no symmetry, in the DFT code, 3 runs (9 to 11 atoms): 51 to 121 s each on 8 vCPUs (AMD EPYC).", "r²SCAN+rVV10 single point of a clean slab, with the search for lower states, in the DFT code (8 atoms): 94 s on 16 vCPUs (AMD EPYC).", "r²SCAN+rVV10 states of a free atom in the DFT code (1 atoms): 40 s on 8 vCPUs (AMD EPYC).", "r²SCAN+rVV10 relaxation of a bulk metal in the DFT code (1 atoms): 10 s on 8 vCPUs (AMD EPYC).", "PBEsol single point of a clean slab, with the search for lower states, in the DFT code (8 atoms): 49 s on 16 vCPUs (AMD EPYC).", "PBEsol states of a free atom in the DFT code (1 atoms): 11 s on 8 vCPUs (AMD EPYC).", "PBEsol relaxation of a bulk metal in the DFT code (1 atoms): 8 s on 8 vCPUs (AMD EPYC).", "rev-vdW-DF2 single point of a clean slab, with the search for lower states, in the DFT code (8 atoms): 74 s on 16 vCPUs (AMD EPYC).", "rev-vdW-DF2 states of a free atom in the DFT code (1 atoms): 20 s on 8 vCPUs (AMD EPYC).", "rev-vdW-DF2 relaxation of a bulk metal in the DFT code (1 atoms): 8 s on 8 vCPUs (AMD EPYC).", "RPBE single point of a clean slab, with the search for lower states, in the DFT code (8 atoms): 52 s on 16 vCPUs (AMD EPYC).", "RPBE states of a free atom in the DFT code (1 atoms): 12 s on 8 vCPUs (AMD EPYC).", "RPBE relaxation of a bulk metal in the DFT code (1 atoms): 8 s on 8 vCPUs (AMD EPYC)."]}